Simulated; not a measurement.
{"series": "Wet etching by H₃O⁺ (hydrolysis), with 3 further water molecules: Ge(OH)–OGeH₃, with OH or OGeH₃ on the centre", "what_changes": "the number of OGeH₃ groups on the centre", "about": "These values are gathered from the members' own records, and the series may have further members that aren't given here. A pair of members is compared in the methods that have both. The methods disagree on it if two put it in opposite orders, each by more than any stated margin, and it's otherwise too close to tell if one is within that margin. Signs are counted likewise. A percentage is null where the mean size is within the margin. Agreement between methods doesn't show that they're right.", "quantities": [{"quantity": "the free-energy barrier at 25 °C, in kJ/mol, as the largest rise from the separate reactants, their complex or an intermediate", "methods_and_checks": ["Each cluster is a free molecule, whose name gives the bond that breaks after a dash, or as atoms 1 and 2 of its SMILES, and one step's rate isn't a film's etch rate. The functionals' values are def2-TZVPD single points by PySCF 2.15.1, in SMD water unless another continuum is named, on B3LYP-D4's structures, which a learned potential proposed, and with B3LYP-D4's vibrations. Any CCSD(T) is Psi4 1.11's DLPNO, with MP2's correction to the basis limit and ωB97M-V's solvation. The separate reactants are the cluster alone, and the etchant with its waters, each at 1 mol/L but for water, which is pure. Every method's barrier is along the path whose top is the lowest found by ωB97M-V, though it may start from a minimum beside that path, and every method's highest free energy is on that same path, which needn't be the lowest by the other methods. These calculations missed their check against measurements. ωB97M-V's barriers are 13 kJ/mol (17%) off on average for molecules in water, and order 49 of 53 clearly different pairs rightly, but its differences are about as far off as the measured ones are large. Against films' etch rates it's 27 kJ/mol (30%) off for Si, Ge and their compounds, and 44 (54%) too low for metals' oxides. It orders only 24 of 35 clear pairs of films rightly, and wrongly makes nitride faster than silica in dilute HF, and Ge slower than Si in H₂O₂.", "H₃O⁺ has to stay beside the bond, and one of its own few waters attacks, so its barrier is probably higher than in a bath. ", "Water's own path also runs in such a bath, so a barrier above water's doesn't mean that this etchant slows the step."], "members": [{"member": "Ge(OH)₃–OGeH₃", "note": "Associative.", "PBE0-D3(BJ)": 52.5, "r²SCAN-D4": 45.3, "LC-ωPBE-D3(BJ)": 58.0}, {"member": "Ge(OGeH₃)(OH)₂–OGeH₃", "note": "Associative.", "PBE0-D3(BJ)": 46.1, "r²SCAN-D4": 41.6, "LC-ωPBE-D3(BJ)": 51.8, "ωB97M-V in C-PCM": 52.5}, {"member": "Ge(OGeH₃)₂(OH)–OGeH₃", "note": "Associative.", "ωB97M-V": 45.0, "PBE0-D3(BJ)": 46.0, "r²SCAN-D4": 39.3, "LC-ωPBE-D3(BJ)": 50.4, "ωB97M-V in C-PCM": 47.9}]}, {"quantity": "the path's highest free energy above the separate reactants at 25 °C, in kJ/mol", "methods_and_checks": ["Each cluster is a free molecule, whose name gives the bond that breaks after a dash, or as atoms 1 and 2 of its SMILES, and one step's rate isn't a film's etch rate. The functionals' values are def2-TZVPD single points by PySCF 2.15.1, in SMD water unless another continuum is named, on B3LYP-D4's structures, which a learned potential proposed, and with B3LYP-D4's vibrations. Any CCSD(T) is Psi4 1.11's DLPNO, with MP2's correction to the basis limit and ωB97M-V's solvation. The separate reactants are the cluster alone, and the etchant with its waters, each at 1 mol/L but for water, which is pure. Every method's barrier is along the path whose top is the lowest found by ωB97M-V, though it may start from a minimum beside that path, and every method's highest free energy is on that same path, which needn't be the lowest by the other methods. These calculations missed their check against measurements. ωB97M-V's barriers are 13 kJ/mol (17%) off on average for molecules in water, and order 49 of 53 clearly different pairs rightly, but its differences are about as far off as the measured ones are large. Against films' etch rates it's 27 kJ/mol (30%) off for Si, Ge and their compounds, and 44 (54%) too low for metals' oxides. It orders only 24 of 35 clear pairs of films rightly, and wrongly makes nitride faster than silica in dilute HF, and Ge slower than Si in H₂O₂.", "H₃O⁺ has to stay beside the bond, and one of its own few waters attacks, so its barrier is probably higher than in a bath. ", "Water's own path also runs in such a bath, so a barrier above water's doesn't mean that this etchant slows the step."], "members": [{"member": "Ge(OH)₃–OGeH₃", "PBE0-D3(BJ)": 52.5, "r²SCAN-D4": 45.3, "LC-ωPBE-D3(BJ)": 58.0}, {"member": "Ge(OGeH₃)(OH)₂–OGeH₃", "PBE0-D3(BJ)": 46.1, "r²SCAN-D4": 41.6, "LC-ωPBE-D3(BJ)": 51.8, "ωB97M-V in C-PCM": 52.5}, {"member": "Ge(OGeH₃)₂(OH)–OGeH₃", "ωB97M-V": 45.0, "PBE0-D3(BJ)": 46.0, "r²SCAN-D4": 39.3, "LC-ωPBE-D3(BJ)": 50.4, "ωB97M-V in C-PCM": 47.9}]}]}